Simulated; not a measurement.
{"formula": "BaPdPtSn2", "space_group": "P4/nmm", "property": "orbital make-up of the electronic states", "method": {"name": "r²SCAN, with Löwdin's projections of the states", "program": "our DFT code", "known_error": "In our tests on 61 crystals, our DFT code and VASP agreed within 0.05 eV on a centre and 1 point on a share nine times in ten, but another choice of orbitals often changes a share by 10 to 60% of itself, and typically moves a centre by 0.1 eV, or by 0.3 for an early metal's d and 0.7 for a metal's p."}, "notes": ["Our DFT code projects the states on free atoms' orbitals, made orthogonal by Löwdin's method, and our own script averages over energy, so counts and shares are approximate.", "A shell's centre is the mean energy of the middle 80% of its filled states, over all its element's atoms, and its marks are the means around their 10% and 90% points. Its count includes its share of the bonds, so a formally empty shell has one too.", "Energies are from the Fermi level, and states are counted down to −12 eV, or −17 for Ba 5p, Sn 5s and Sn 5p. A shell may have gaps between its marks, so its centre is a mean and needn't be a level. Weight in a distant band can pull a mark far out, and the centre too.", "Densities of states are of both spins, and are converged to about 5%, except beside narrow peaks and in dips. Those at the Fermi level are averaged over about 0.1 eV, so beside a steep edge they take in its tail.", "The rest of the states lies in shells that aren't named, such as most elements' outer s, or in no orbital, as between the atoms. Most metals' empty p shells aren't projected on, so their neighbours' counts and shares take in part of that weight.", "The empty d shell of Ba is projected on for the shares, and not for the counts.", "The d shell of Ba is wide enough to take in part of the neighbours' states, so its weight at the Fermi level can be too high.", "These states are calculated without spin–orbit coupling, which would split Ba 5p, Pt 5d and Sn 5p."], "structure": {"origin_choice": 2, "cell": {"a": 4.802, "c": 10.542}, "sites": [["Ba", "2c", 0.25, 0.25, 0.2467], ["Pd", "2a", 0.75, 0.25, 0], ["Pt", "2c", 0.25, 0.25, 0.6249], ["Sn", "2b", 0.75, 0.25, 0.5], ["Sn", "2c", 0.25, 0.25, 0.8823]], "relaxed_in": "r²SCAN", "starting_structure": "a guess, made by putting other elements into another crystal's structure, and relaxing or resizing it with learned potentials"}, "values": {"filled_shells": {"Ba 5p": {"electrons_per_atom": 6.0, "centre_eV": -13.44, "lower_mark_eV": -13.6, "upper_mark_eV": -12.6}, "Pd 4d": {"electrons_per_atom": 9.4, "centre_eV": -3.1, "lower_mark_eV": -4.2, "upper_mark_eV": -1.9}, "Pt 5d": {"electrons_per_atom": 9.1, "centre_eV": -3.32, "lower_mark_eV": -4.6, "upper_mark_eV": -1.9}, "Sn 5s": {"electrons_per_atom": 1.5, "centre_eV": -7.45, "lower_mark_eV": -9.2, "upper_mark_eV": -2.1}, "Sn 5p": {"electrons_per_atom": 2.9, "centre_eV": -2.84, "lower_mark_eV": -6.0, "upper_mark_eV": -0.4}}, "states_at_the_fermi_level_per_eV_per_atom": 0.51, "mean_states_per_eV_per_atom_in_ranges_from_the_fermi_level": {"−1.5 to 0 eV": 0.54, "−0.3 to 0 eV": 0.51, "0 to 0.3 eV": 0.48, "0 to 1.5 eV": 0.43}, "shares_at_the_fermi_level_percent": {"Sn 5p": 47, "Ba 5d": 22, "Pd 4d": 11, "Pt 5d": 9, "Sn 5s": 3, "the rest": 8}, "states_at_the_fermi_level_per_eV_per_atom_of_its_element": {"Ba 5d": 0.56, "Pd 4d": 0.27, "Pt 5d": 0.23, "Sn 5s": 0.044, "Sn 5p": 0.6}}, "ground_state": {"method": "r²SCAN", "program": "our DFT code", "energy_above_hull_meV_per_atom": 0, "magnetic_order": "none"}, "notes_on_the_results": {"notes": ["Within 1.5 eV of the Fermi level the density of states, per eV and atom and averaged over about 0.1 eV, is highest (0.65) at −0.95 eV. It stays above half of that from −1.68 to +1.38 eV, which reaches beyond those 1.5 eV. Within 1.5 eV of the Fermi level it is lowest (0.28) at the upper end of that range."]}, "run_times": {"this_property": ["Our DFT code, r²SCAN single point with density of states, 2 runs (10 atoms, 256 k-points, 1,372-point k-mesh for the density of states): 21 to 25 s each on 16 vCPUs (AMD EPYC).", "Of these, the runs added for the analysis of the shells (methods run: r²SCAN) used 6.7 vCPU-minutes.", "Of these, the runs added for the analysis of the Fermi level (methods run: r²SCAN) used 5.6 vCPU-minutes.", "A calculation may also rest on runs that weren't added for it."]}}